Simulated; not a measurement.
{"material": "P6₃mc CdSe(0001)A on P-3m1 BaMg₂P₂(0001)", "family": "junctions of semiconductors and insulators", "design": {"substrate": "BaMg2P2", "film": "CdSe", "fit": 1}, "method": "One abrupt interface between two stoichiometric slabs in vacuum, at 0 K, with the film strained to the substrate. Indices are on the axes of each space group's standard setting. Each crystal was relaxed beforehand in r²SCAN+rVV10 in VASP. The learned potential PET-MAD ranked its faces and endings, and with D3 chose the arrangement, and but for magnetic metals and some other magnets set the film's thinning and inner displacements and each slab's far face, which DFT holds as they are. r²SCAN+rVV10 in our DFT code (PAW, 480 eV, dipole correction) relaxed up to 6 Å on each side of the interface, and the same atoms of each slab alone, for up to three pairs of endings. The values are those of the pair with the highest work of separation less the cost of its two cuts, which is the potential's less what the bare slabs gain in DFT. Band edges are those of the unstrained bulk crystals in HSE06, plus any spin–orbit shift from r²SCAN in VASP, lined up by the atoms' potentials in each slab's middle, and followed to the interface along any field there.", "check_against_measurements": {"summary": "The valence offsets were compared with published measurements on 103 pairs, whatever face was measured, and the conduction offsets on 40, many of them derived from measured gaps. They were 0.91 and 0.93 eV off (root mean square). Half of the valence offsets were within 0.38 eV, but 19 missed by over 1 eV, and the worst by 3.9 eV. Sorted afterwards, those with a face that is said to be made neutral by a partly filled plane, or with a warning of a field, did no better than predicting no change, and those with a gap of over 6 eV were about 1.2 eV off. The work and the dipole are unchecked. About a fifth of the library was added after this comparison: most of its magnets, ordered alloys and semimetals, every crystal of over 24 atoms, and those with Pr, Nd or a noble gas.", "properties": {"valence offset": {"bar": "missed, with a mean error in a change of 0.92 eV, against a bar of 0.35 and 1.76 for predicting no change", "least_change_taken_as_resolved": "0.95 eV"}, "conduction offset": {"bar": "missed, with a mean error in a change of 0.70 eV, against a bar of 0.35 and 1.42 for predicting no change", "least_change_taken_as_resolved": "0.95 eV"}}}, "warnings": ["Nothing tests how far the two crystals would react in time, or whether this interface could be grown. Other faces, endings or oxygen contents can give very different values."], "caution": "Some of these results are doubtful; see the notes after them.", "substrate": {"formula": "BaMg2P2", "space_group": "P-3m1", "lattice_lengths_A": [4.35, 4.35, 7.578], "face": "(0001)", "cells_in_the_ending": 1, "outer_planes_before_relaxing": "Mg, P at 0.8 Å, Ba at 2.9 Å", "on_the_relaxed_bare_face": "each element's outermost atom lies at a depth of 0.0 Å for Mg, 0.6 Å for P and 2.7 Å for Ba", "hse06_gap_eV": 1.76, "r2scan_rvv10_gap_without_spin_orbit_coupling_eV": 1.44, "spin_orbit_coupling_included": true, "bare_ionisation_energy_eV": 4.39, "bare_electron_affinity_eV": 2.63}, "film": {"formula": "CdSe", "space_group": "P6_3mc", "lattice_lengths_A": [4.328, 4.328, 7.049], "face": "(0001)A", "cells_in_the_ending": 4, "outer_planes_before_relaxing": "Cd₃, Se₄ at 0.9 Å", "on_the_relaxed_bare_face": "each element's outermost atom lies at a depth of 0.0 Å for Se and 0.0 Å for Cd", "note": "The lattice lengths are the unstrained crystal's, and the bare levels the strained film's.", "hse06_gap_eV": 1.46, "r2scan_rvv10_gap_without_spin_orbit_coupling_eV": 1.08, "spin_orbit_coupling_included": true, "bare_ionisation_energy_eV": 5.76, "bare_electron_affinity_eV": 4.3}, "fit": "4 cells of CdSe(0001)A on 4 of BaMg₂P₂(0001), with [1-210] along [11-20], in 65.6 Å² and 116 atoms; the film is strained by +0.5% and +0.5% in the plane and −0.4% along its normal", "values": {"valence_offset_eV": -0.48, "conduction_offset_eV": -0.77, "work_of_separation_J_per_m2": 1.12, "shortest_distance_across_A": 2.65, "interface_dipole_eV": 0.9, "alignment": "staggered (type II), with the lower conduction edge in CdSe and the higher valence edge in BaMg₂P₂"}, "standard_errors": {}, "definitions": {"valence_offset_eV": "The film's valence edge less the substrate's.", "conduction_offset_eV": "The film's conduction edge less the substrate's.", "work_of_separation_J_per_m2": "The energy to part the interface into two relaxed slabs, with the film still strained.", "shortest_distance_across_A": "The shortest distance between an atom of the substrate and one of the film.", "interface_dipole_eV": "How far joining raises the film's levels against the substrate's, from where a common vacuum level puts them."}, "search": ["the learned potential PET-MAD, with D3's dispersion, relaxed 32 placings of 2 pairs of endings, and has a work of separation of 1.20 J/m² for this one", "BaMg₂P₂ ends, before relaxing and in one cell of its face, in Mg, P at 0.8 Å, Ba at 2.9 Å", "CdSe(0001)A is made neutral by a partly filled outer plane, and ends, before relaxing and in 4 cells of its face, in Cd₃, Se₄ at 0.9 Å"], "other_endings": ["in the same DFT with CdSe ending in Se, Cd₄ at 2.7 Å, which ranks 0.69 J/m² behind: valence offset −0.57 eV, conduction offset −0.87 eV, dipole +1.19 eV and work of separation 0.71 J/m², with a bare ionisation energy of 6.15 eV for CdSe and Se–Mg nearest across (its joined cell's furthest atom, of Se, moved 2.37 Å; less sure, for a field in a slab, a rearranged joined cell and a rearranged bare slab)"], "bonding": "shortest distance across 2.65 Å (Se–Mg, the film's atom first); contacts within 1.17 times their covalent radii and 0.7 Å of both atoms' shortest: Se–Mg 6.1 per nm² at 2.65–2.71 Å, Cd–P 4.6 per nm² at 2.67 Å, Cd–Mg 13.7 per nm² at 3.22–3.33 Å", "structure": {"cell_A": [[8.7, 0.0, 0.0], [-4.35, 7.534, 0.0], [0.0, 0.0, 60.48]], "symbols": "Mg P Ba P Mg Mg P Ba P Mg Mg P Ba P Mg Mg P Ba P Mg Mg P Ba P Mg Mg P Ba P Mg Mg P Ba P Mg Mg P Ba P Mg Mg P Ba P Mg Mg P Ba P Mg Mg P Ba P Mg Mg P Ba P Mg Cd Se Se Se Se Cd Cd Cd Cd Se Se Se Se Cd Cd Cd Cd Se Se Se Se Cd Cd Cd Cd Se Se Se Se Cd Cd Cd Cd Se Se Se Se Cd Cd Cd Cd Se Se Se Se Cd Cd Cd Cd Se Se Se Se Cd Cd Cd", "substrate_atoms": 60, "positions_from_the_learned_potential_A": [[2.17, 1.26, 7.54], [-0.0, 2.51, 8.09], [0.0, 0.0, 10.27], [2.17, 1.26, 12.35], [-0.0, 2.51, 13.11], [2.17, 1.26, 14.97], [-0.0, 2.51, 15.73], [0.0, 0.0, 17.83], [2.17, 1.26, 19.93], [-0.0, 2.51, 20.69], [2.17, 1.26, 22.55], [-0.0, 2.51, 23.31], [4.34, 7.53, 25.4], [2.18, 1.25, 27.28], [0.14, 2.43, 28.25], [-0.01, 5.02, 7.54], [-2.18, 6.28, 8.09], [-2.17, 3.77, 10.27], [-0.0, 5.02, 12.35], [-2.17, 6.28, 13.11], [-0.0, 5.02, 14.97], [-2.17, 6.28, 15.73], [6.52, 3.77, 17.83], [-0.0, 5.02, 19.93], [-2.17, 6.28, 20.69], [-0.0, 5.02, 22.55], [-2.17, 6.28, 23.31], [-2.17, 3.77, 25.47], [-0.0, 5.02, 27.57], [-2.17, 6.43, 28.25], [6.52, 1.26, 7.54], [4.35, 2.51, 8.09], [4.35, 0.0, 10.27], [6.52, 1.26, 12.35], [4.35, 2.51, 13.11], [6.52, 1.26, 14.97], [4.35, 2.51, 15.73], [4.35, 0.0, 17.83], [6.52, 1.26, 19.93], [4.35, 2.51, 20.69], [6.52, 1.26, 22.55], [4.35, 2.51, 23.31], [0.01, 7.53, 25.4], [6.53, 1.26, 27.57], [4.22, 2.43, 28.26], [4.34, 5.02, 7.54], [2.17, 6.28, 8.09], [2.18, 3.77, 10.27], [4.35, 5.02, 12.35], [2.17, 6.28, 13.11], [4.35, 5.02, 14.97], [2.17, 6.28, 15.73], [2.17, 3.77, 17.83], [4.35, 5.02, 19.93], [2.17, 6.28, 20.69], [4.35, 5.02, 22.55], [2.17, 6.28, 23.31], [2.18, 3.78, 25.4], [4.36, 5.01, 27.57], [2.18, 6.28, 28.26], [0.01, 7.5, 52.94], [4.35, 2.38, 51.94], [-2.08, 6.3, 51.93], [2.09, 6.31, 51.92], [0.0, 2.48, 52.16], [1.99, 1.33, 50.98], [4.35, 4.99, 51.28], [0.01, 4.78, 50.97], [6.7, 1.35, 50.97], [2.17, 1.24, 48.35], [4.35, 5.0, 48.56], [0.0, 4.99, 48.35], [6.53, 1.24, 48.35], [4.35, 2.49, 47.57], [-2.17, 6.26, 47.57], [2.18, 6.26, 47.57], [0.0, 2.49, 47.57], [4.35, 2.49, 44.91], [-2.17, 6.26, 44.91], [2.18, 6.26, 44.91], [0.0, 2.49, 44.91], [2.18, 1.23, 44.06], [4.35, 5.0, 44.06], [0.0, 5.0, 44.06], [6.53, 1.23, 44.06], [2.18, 1.23, 41.4], [4.35, 5.0, 41.4], [0.0, 5.0, 41.4], [6.53, 1.23, 41.4], [4.35, 2.49, 40.55], [-2.17, 6.26, 40.55], [2.18, 6.26, 40.55], [0.0, 2.49, 40.55], [4.35, 2.49, 37.89], [-2.17, 6.26, 37.89], [2.18, 6.26, 37.89], [0.0, 2.49, 37.89], [2.18, 1.23, 37.04], [4.35, 5.0, 37.04], [0.0, 5.0, 37.04], [6.53, 1.23, 37.04], [2.17, 1.24, 34.4], [4.37, 4.99, 34.37], [-0.01, 5.0, 34.37], [6.53, 1.26, 34.36], [4.33, 2.48, 33.53], [-2.17, 6.28, 33.53], [2.18, 6.26, 33.63], [0.02, 2.49, 33.53], [4.19, 2.42, 30.89], [-2.16, 6.49, 30.89], [2.19, 6.28, 30.94], [0.2, 2.41, 30.89], [4.49, 4.96, 30.25], [-0.11, 4.95, 30.25], [6.54, 1.4, 30.26]], "relaxed_positions_A": [[2.17, 1.26, 7.54], [-0.0, 2.51, 8.09], [0.0, 0.0, 10.27], [2.17, 1.26, 12.35], [0.0, 2.51, 13.11], [2.17, 1.26, 14.97], [0.0, 2.51, 15.73], [0.0, 0.0, 17.83], [2.17, 1.26, 19.93], [0.0, 2.51, 20.69], [2.17, 1.26, 22.55], [0.0, 2.51, 23.31], [4.34, 7.53, 25.39], [2.18, 1.26, 27.27], [0.14, 2.43, 28.25], [-0.01, 5.02, 7.54], [-2.18, 6.28, 8.09], [-2.17, 3.77, 10.27], [0.0, 5.02, 12.35], [-2.17, 6.28, 13.11], [0.0, 5.02, 14.97], [-2.17, 6.28, 15.73], [6.52, 3.77, 17.83], [0.0, 5.02, 19.93], [-2.17, 6.28, 20.69], [0.0, 5.02, 22.55], [-2.17, 6.28, 23.31], [-2.17, 3.77, 25.45], [-0.01, 5.02, 27.58], [-2.17, 6.44, 28.25], [6.52, 1.26, 7.54], [4.35, 2.51, 8.09], [4.35, 0.0, 10.27], [6.52, 1.26, 12.35], [4.35, 2.51, 13.11], [6.52, 1.26, 14.97], [4.35, 2.51, 15.73], [4.35, 0.0, 17.83], [6.52, 1.26, 19.93], [4.35, 2.51, 20.69], [6.52, 1.26, 22.55], [4.35, 2.51, 23.31], [0.01, 7.53, 25.38], [6.53, 1.27, 27.58], [4.21, 2.43, 28.26], [4.34, 5.02, 7.54], [2.17, 6.28, 8.09], [2.18, 3.77, 10.27], [4.35, 5.02, 12.35], [2.17, 6.28, 13.11], [4.35, 5.02, 14.97], [2.17, 6.28, 15.73], [2.17, 3.77, 17.83], [4.35, 5.02, 19.93], [2.17, 6.28, 20.69], [4.35, 5.02, 22.55], [2.17, 6.28, 23.31], [2.18, 3.78, 25.38], [4.36, 5.02, 27.58], [2.18, 6.28, 28.25], [0.0, 7.51, 52.96], [4.35, 2.39, 51.96], [-2.08, 6.31, 51.94], [2.09, 6.32, 51.93], [-0.0, 2.49, 52.18], [1.99, 1.34, 50.99], [4.35, 5.0, 51.29], [0.01, 4.79, 50.98], [6.7, 1.36, 50.99], [2.17, 1.25, 48.37], [4.35, 5.01, 48.58], [-0.0, 5.0, 48.36], [6.53, 1.25, 48.36], [4.35, 2.5, 47.58], [-2.18, 6.26, 47.58], [2.17, 6.26, 47.58], [-0.0, 2.5, 47.58], [4.35, 2.5, 44.92], [-2.18, 6.26, 44.92], [2.17, 6.26, 44.92], [-0.0, 2.5, 44.92], [2.17, 1.24, 44.07], [4.35, 5.01, 44.07], [-0.0, 5.01, 44.07], [6.52, 1.24, 44.07], [2.17, 1.24, 41.41], [4.35, 5.01, 41.41], [-0.0, 5.01, 41.41], [6.52, 1.24, 41.41], [4.35, 2.5, 40.56], [-2.18, 6.26, 40.56], [2.17, 6.26, 40.56], [-0.0, 2.5, 40.56], [4.35, 2.5, 37.9], [-2.18, 6.26, 37.9], [2.17, 6.26, 37.9], [-0.0, 2.5, 37.9], [2.17, 1.24, 37.05], [4.35, 5.01, 37.05], [-0.0, 5.01, 37.05], [6.52, 1.24, 37.05], [2.18, 1.24, 34.42], [4.37, 5.0, 34.4], [-0.01, 5.0, 34.4], [6.53, 1.26, 34.4], [4.34, 2.48, 33.54], [-2.17, 6.27, 33.53], [2.18, 6.26, 33.62], [0.02, 2.49, 33.53], [4.18, 2.42, 30.91], [-2.17, 6.49, 30.91], [2.18, 6.28, 30.96], [0.19, 2.41, 30.91], [4.48, 4.96, 30.25], [-0.12, 4.95, 30.25], [6.53, 1.4, 30.25]], "largest_force_eV_per_A": 0.042}, "notes_on_the_results": {"warnings": ["The slab of CdSe carries a field, by which its levels are put 0.23 eV higher at the interface than in its middle. The values are less sure for that.", "CdSe's bare levels, and so the dipole, are those of its partly filled plane, and may be far from a real surface's. So may the line-up, where the crystals hardly bond."]}, "run_times": ["structure search with the learned potential PET-MAD and D3 (116 atoms): 196 s on 16 vCPUs (AMD EPYC).", "r²SCAN+rVV10 potentials and edges of a bulk crystal in our DFT code, 2 runs (4 to 5 atoms): 4 to 6 s each on 16 vCPUs (AMD EPYC).", "HSE06 band edges of a bulk crystal in our DFT code, 2 runs (4 to 5 atoms): 8 to 26 s each on 16 vCPUs (AMD EPYC, Intel Xeon).", "r²SCAN+rVV10 relaxation of a slab in our DFT code, 5 runs (56 to 116 atoms): 39 to 2,074 s each on 16 vCPUs (AMD EPYC, Intel Xeon).", "r²SCAN+rVV10 single point of a slab in our DFT code, 5 runs (56 to 116 atoms): 56 to 381 s each on 16 vCPUs (AMD EPYC, Intel Xeon)."]}